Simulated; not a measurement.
{"formula": "Gd3YAl4O12", "space_group": "Pm", "property": "magnetic ordering temperature, exchange couplings and magnons", "method": {"name": "r²SCAN fit to collinear orders' energies, with a classical Monte Carlo", "program": "The DFT code and UppASD 6.0.2", "known_error": "Our tests had too few crystals with such spins to give its error."}, "notes": ["These values belong to the calculated collinear order, which may well not be the real one, and another order would have others.", "The couplings are from the energies of collinear orders, with the relaxed crystal held. 23 runs were made, in cells of up to 40 atoms. The k-meshes have 27 to 54 points.", "In a ferrimagnet the Curie–Weiss temperature describes only the susceptibility far above the transition, and says little about the transition itself.", "The magnons are from linear spin-wave theory without anisotropy.", "The Curie–Weiss temperature is much rougher than an ordering temperature, and can have the wrong sign where couplings compete.", "A coupling's neighbours are the number of such pairs that an atom of its first site has, on average.", "With the same couplings, quantum spins S would have mean-field and Curie–Weiss temperatures (S + 1)/S times as large as these classical ones.", "The model leaves out the spins' dipolar energy, which matters where they order at a few kelvin.", "An element's sites are numbered as they come in the structure.", "The remaining notes are on the crystal's structure and ground state.", "The gap in r²SCAN is typically 20 to 30% too narrow, by our tests.", "r²SCAN can choose the wrong magnetic order, or give one to a crystal that really has none."], "caution": "The crystal's structure or ground state is in some doubt; see the notes after the results.", "values": {"curie_temperature_K": 4.6, "mean_field_temperature_K": 7.2, "curie_weiss_temperature_K": -5.4, "model_keeps_the_order": true, "magnon_bandwidth_meV": 0.76, "spin_wave_stiffness_meV_Å2": 3.6, "exchange_stiffness_pJ_per_m": 0.05, "mean_spins_with_what_they_induce_μB": {"Gd1": 7.0, "Gd2": 7.0, "Gd3": 7.0}, "chief_couplings": [{"pair": "Gd1–Gd2", "distance_Å": 3.65, "neighbours": 1, "spins": "opposed", "J_meV": -0.52}, {"pair": "Gd1–Gd2", "distance_Å": 3.67, "neighbours": 1, "spins": "opposed", "J_meV": -0.48}, {"pair": "Gd1–Gd2", "distance_Å": 3.8, "neighbours": 1, "spins": "opposed", "J_meV": -0.23}, {"pair": "Gd1–Gd2", "distance_Å": 3.8, "neighbours": 1, "spins": "opposed", "J_meV": -0.22}, {"pair": "Gd2–Gd3", "distance_Å": 3.74, "neighbours": 2, "spins": "opposed", "J_meV": -0.45}, {"pair": "Gd2–Gd3", "distance_Å": 6.12, "neighbours": 2, "spins": "opposed", "J_meV": 0.0}, {"pair": "Gd1–Gd3", "distance_Å": 5.05, "neighbours": 4, "spins": "parallel", "J_meV": -0.02}, {"pair": "Gd1–Gd3", "distance_Å": 5.5, "neighbours": 4, "spins": "parallel", "J_meV": 0.02}, {"pair": "Gd1–Gd1", "distance_Å": 5.23, "neighbours": 2, "spins": "parallel", "J_meV": 0.06}, {"pair": "Gd1–Gd1", "distance_Å": 5.31, "neighbours": 2, "spins": "parallel", "J_meV": 0.02}, {"pair": "Gd2–Gd2", "distance_Å": 5.23, "neighbours": 2, "spins": "parallel", "J_meV": 0.06}, {"pair": "Gd2–Gd2", "distance_Å": 5.31, "neighbours": 2, "spins": "parallel", "J_meV": 0.02}, {"pair": "Gd3–Gd3", "distance_Å": 5.23, "neighbours": 2, "spins": "parallel", "J_meV": 0.06}, {"pair": "Gd3–Gd3", "distance_Å": 5.31, "neighbours": 2, "spins": "parallel", "J_meV": 0.02}]}, "structure": {"cell": {"a": 5.231, "b": 7.429, "c": 5.313, "beta": 90.11}, "sites": [["Gd", "1a", 0, 0, 0], ["Gd", "1a", 0.4805, 0, 0.4984], ["Gd", "1b", 0.5, 0.5, 0.5834], ["Y", "1b", 0.9805, 0.5, 0.0882], ["Al", "2c", 0.4904, 0.251, 0.041], ["Al", "2c", 0.991, 0.2508, 0.5419], ["O", "1a", 0.5653, 0, 0.0556], ["O", "1a", 0.9153, 0, 0.558], ["O", "1b", 0.0658, 0.5, 0.5207], ["O", "1b", 0.4092, 0.5, 0.0256], ["O", "2c", 0.2039, 0.2107, 0.254], ["O", "2c", 0.2785, 0.2105, 0.7532], ["O", "2c", 0.7052, 0.2907, 0.3271], ["O", "2c", 0.7798, 0.2932, 0.8306]], "relaxed_in": "r²SCAN", "starting_structure": "a guess, made by putting other elements into another crystal's structure, and relaxing or resizing it with learned potentials"}, "ground_state": {"method": "r²SCAN", "program": "dft", "energy_above_hull_meV_per_atom": 2, "magnetic_order": "ferrimagnetic", "kind_of_order_is_decided_in_this_method": false}, "notes_on_the_results": {"notes": ["They are fitted to E = −Σ J e·e over pairs of unit vectors, so a positive J favours parallel spins. There are 16 couplings, out to 6.1 Å, which take in those of longer bonds. The fit misses the energies by 0.00 meV per spin, where those energies span 1.6 meV per spin.", "All of one atom's couplings add up to: Gd1 +1.62, Gd2 +2.51, Gd3 +1.08 meV. In such a sum each counts as positive where it favours this order. In the model, parallel spins lie 1.6 meV per spin above this order, with the structure held.", "In the model this order is stable against every small turn, so no spiral, canting or other order lies lower.", "The remaining notes are on the crystal's structure and ground state.", "The magnetic order is undecided, since the lowest states are too close to rank with confidence."]}, "run_times": {"this_property": ["r²SCAN single point, 4 runs (20 atoms, 54 k-points, spin-polarised): 46 to 47 s each on 4 vCPUs (Intel Xeon), summing to 3.1 min.", "r²SCAN single point, 19 runs (40 atoms, spin-polarised): from 19 s (3×3×3 k-mesh) to 55 s (30 k-points) on 16 vCPUs (Intel Xeon), summing to 11 min.", "UppASD, classical Heisenberg Monte Carlo temperature scan with the model's ground state and spin waves (3 spins and 22 couplings per cell, supercells of some thousands of spins): 15 s on 16 vCPUs (Intel Xeon).", "Together these used 3.2 vCPU-hours."]}}